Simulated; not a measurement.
{"series": "Thermal ALD from Rh(acac)3 and HCOOH", "what_changes": "the film or its face", "about": "These values are gathered from the members' own records, and the series may have further members that aren't given here. A pair of members is compared in the methods that have both. The methods disagree on it if two put it in opposite orders, each by more than any stated margin, and it's otherwise too close to tell if one is within that margin. Signs are counted likewise. A percentage is null where the mean size is within the margin. Agreement between methods doesn't show that they're right.", "quantities": [{"quantity": "the lowest temperature at which the film grows, limited or not, in K", "methods_and_checks": ["Our own mean-field simulations of thermal ALD on one face of the film, every 25 °C from 50 to 650 °C, with rate constants from plane-wave DFT: rev-vdW-DF2's structures and vibrations, and each functional's single points. Doses are 10 Pa of the precursor for 2 s and 100 Pa of each co-reactant for 10 s. optB88-vdW is close kin to rev-vdW-DF2, and RPBE has no dispersion, which can give a molecule a false barrier to landing. The model has only the film's own surface and buries free carbon only where a quantity says so, so it can miss the decomposition that ends a real window. It assumes that by-products never return, so that an uphill cycle can run, that a dose of Si or B limits itself, and that just one layer of a compound film can react in a cycle, and mixes freely. It also assumes that H and a co-reactant's own species don't crowd the precursor's, though in DFT's layers they do. Many windows rest on that, so a note gives rev-vdW-DF2's value with shared crowding where it differs. Each cycle has its own list of steps, whose choice can change a carbon-bearing precursor's growth hundreds of times, and decide whether there is any. A full layer can jam, since a step's products need their whole size in it, which can give a false lack of growth. Growth can be very sensitive to those sizes: making one residue 7% smaller cut one cycle's a hundredfold, and giving fragments that differ only in H their own sizes, in place of one, moved some onsets by over 200 K, in several functionals alike. Growth counts as the film's where it's near its composition, the precursor doesn't go on depositing with its residues, and no one foreign solid stays favoured, with over one atom a nm² of its foreign elements on the face, through all the doses (in unlimited growth, the precursor's) of the last cycle, or of most of the last ones where they swing. One usually is after some dose, so a real film may be impure. Growth doesn't count as self-limited where a longer dose of the precursor, or of a co-reactant with Al or Zn, was found to raise the deposit steeply, to several layers. All four functionals put every checked deposition from a halide, a carbonyl or RuO4 too far uphill, by about half of its enthalpy's mean size, so a lack of growth, or etching, may be false even where they agree. This model missed our pass mark against published processes (70% of each outcome right, and temperatures within 50 K, better than guessing their median and 75% in order). So did an earlier version, whose cases guided its changes. It ran at its own doses, on flat faces, and is fitted to no case, but wasn't built blind to any. Growth counted, self-limited or not, at any temperature that the paper tried, unless one foreign solid stayed favoured. The figures are rev-vdW-DF2's. Its new cases are too few for a pass. Of 6 processes that grew the metal, it grew it in 3, but all of those are just old cases with one more dose. In 6 that grew an oxide or a nitride, it grew no metal, but nothing else either. For 7 precursors, its temperatures of decomposition were a mean 219 K from the published ones (42% of the absolute temperature; +162 K with its sign), or 120 K (23%; +40 K) if their carbon can become graphite, against 85 K for guessing their median. Many of the published ones are only upper bounds, and one is disputed. On the old cases, which are no test of the changes, it grew the metal in 19 of the 24 that did (RPBE in 4, and rev-vdW-DF2 in 2 if every adsorbate crowds every other), and wrongly in 3 of the 11 that didn't. It was off by 78 K (16%; +58 K) in 18 lowest reported temperatures of growth, against 47 K for guessing, and by 267 K (50%; +255 K) in 8 of decomposition, or 126 K (24%; +37 K) with graphite, against 86 K. Temperatures outside 50 to 650 °C count as those ends, and without graphite 9 of the 15 precursors didn't decompose below 650 °C. Most of the processes that grew the metal burn the ligands of Ru, Rh or Ir, and none confirms the model's growth from a chloride, or of a silicide or an aluminide. The model also missed our pass mark on published processes for Co, Cu, Ni, Pt, W and four nitrides, with no silicide or aluminide among them. They were listed beforehand, but the model was then changed after runs on closely related cycles, and a few weren't calculated. In rev-vdW-DF2 it grew the metal in 13 of 15 that did (7 if every adsorbate crowds every other, and 4 in RPBE), though two of those were only a Cu precursor's own decomposition. The count stayed at 13 until more of nitrogen's steps were added, which made it 14, but that came after these results had been seen, so the gain is no test. It grew the metal in just 2 of 12 more that had been set aside as poorer tests. It grew a conducting nitride in 2 of 10 that did, and only from 450 °C. Of 28 that gave an oxide, another nitride or nothing, it wrongly grew the conductor in 11 (4 with that crowding), and nothing in 14. With O₂ or O₃ as the only co-reactant, all 12 processes of Co, Cu, Ni and W really gave oxides, but it gave the metal in 7. It was off by a mean 122 K (23% of the absolute temperature; +89 K with its sign) in 11 lowest reported temperatures of growth, most of all on the nitrides, against 79 K for guessing their median. In 11 temperatures of decomposition, many only bounds and none on Cu or Ni, it was off by 264 K (51%; +264 K), or 135 K (26%; +84 K) with graphite, against 66 K. Those figures count as 650 °C the 2 that didn't grow below that, and the 7 that didn't decompose (1 with graphite)."], "members": [{"member": "Rh(100)", "note": "None up to 923 K in RPBE. With shared crowding, 648 K. The cycles already deposit from 623 K in rev-vdW-DF2 (solid C), 648 K in r²SCAN+rVV10 (solid C) and 598 K in optB88-vdW (solid C), and only the favouring of that solid keeps this from counting. How much of it would form wasn't calculated. At 400 °C rev-vdW-DF2 favours solid C after Rh(acac)3, by 0.28 eV an atom. The model keeps such atoms on top, for another dose to remove, so a real film may be less pure, or that solid. The precursor's carbon has no sink in the model's main runs, so any that stays shuts the face, and limits the growth by assumption. A lack of deposition by the precursor alone, or a window's upper end, is therefore no sign that it's stable. In the other limit, if its carbon can also become graphite with no barrier, which may be too easy, the precursor alone first goes on depositing at 225 °C in rev-vdW-DF2. Only bare C atoms and chains become graphite, so any other fragments can jam the face, and delay that by over 100 K.", "rev-vdW-DF2": 673.0, "r²SCAN+rVV10": 723.0, "optB88-vdW": 648.0}, {"member": "Rh(111)", "note": "None up to 923 K in RPBE. The cycles already deposit from 598 K in rev-vdW-DF2 (solid C), 598 K in r²SCAN+rVV10 (solid C) and 573 K in optB88-vdW (solid C), and only the favouring of that solid keeps this from counting. How much of it would form wasn't calculated. At 400 °C rev-vdW-DF2 favours solid C after Rh(acac)3, by 0.89 eV an atom. The model keeps such atoms on top, for another dose to remove, so a real film may be less pure, or that solid. The precursor's carbon has no sink in the model's main runs, so any that stays shuts the face, and limits the growth by assumption. A lack of deposition by the precursor alone, or a window's upper end, is therefore no sign that it's stable. In the other limit, if its carbon can also become graphite with no barrier, which may be too easy, the precursor alone first goes on depositing at 225 °C in rev-vdW-DF2. Only bare C atoms and chains become graphite, so any other fragments can jam the face, and delay that by over 100 K.", "rev-vdW-DF2": 673.0, "r²SCAN+rVV10": 723.0, "optB88-vdW": 673.0}, {"member": "Rh(211)", "note": "None up to 923 K in RPBE. With shared crowding, 573 K. The cycles already deposit from 498 K in rev-vdW-DF2 (solid C), 523 K in r²SCAN+rVV10 (solid C) and 498 K in optB88-vdW (solid C), and only the favouring of that solid keeps this from counting. How much of it would form wasn't calculated. At 375 °C rev-vdW-DF2 favours solid C after Rh(acac)3, by 0.67 eV an atom. The model keeps such atoms on top, for another dose to remove, so a real film may be less pure, or that solid. In the model all sites are alike, and each fragment and top has the best place that was found, so on this face every site can act as the step's edge, and the terraces have no paths of their own. The precursor's carbon has no sink in the model's main runs, so any that stays shuts the face, and limits the growth by assumption. A lack of deposition by the precursor alone, or a window's upper end, is therefore no sign that it's stable. In the other limit, if its carbon can also become graphite with no barrier, which may be too easy, the precursor alone first goes on depositing at 200 °C in rev-vdW-DF2. Only bare C atoms and chains become graphite, so any other fragments can jam the face, and delay that by over 100 K.", "rev-vdW-DF2": 598.0, "r²SCAN+rVV10": 623.0, "optB88-vdW": 598.0}], "agreement": {"margin": 25.0, "all methods": {"on_each_member's_sign": {"agree": 3, "disagree": 0}, "on_each_pair's_order": {"agree": 2, "disagree": 0, "too_close_to_tell": 1}}, "r²SCAN+rVV10 against rev-vdW-DF2": {"on_each_member's_sign": {"agree": 3, "disagree": 0}, "on_each_pair's_order": {"agree": 2, "disagree": 0, "too_close_to_tell": 1}, "mean_difference": 41.7, "mean_absolute_difference_as_percent_of_the_mean_size": 6.4, "mean_absolute_difference_in_changes_between_members_as_percent_of_their_mean_size": 33.3}, "optB88-vdW against rev-vdW-DF2": {"on_each_member's_sign": {"agree": 3, "disagree": 0}, "on_each_pair's_order": {"agree": 2, "disagree": 0, "too_close_to_tell": 1}, "mean_difference": -8.33, "mean_absolute_difference_as_percent_of_the_mean_size": 1.3, "mean_absolute_difference_in_changes_between_members_as_percent_of_their_mean_size": 33.3}}}, {"quantity": "the lowest temperature at which one dose of the precursor by itself leaves a C atom a nm² in broken ligands, in K", "methods_and_checks": ["Our own mean-field simulations of thermal ALD on one face of the film, every 25 °C from 50 to 650 °C, with rate constants from plane-wave DFT: rev-vdW-DF2's structures and vibrations, and each functional's single points. Doses are 10 Pa of the precursor for 2 s and 100 Pa of each co-reactant for 10 s. optB88-vdW is close kin to rev-vdW-DF2, and RPBE has no dispersion, which can give a molecule a false barrier to landing. The model has only the film's own surface and buries free carbon only where a quantity says so, so it can miss the decomposition that ends a real window. It assumes that by-products never return, so that an uphill cycle can run, that a dose of Si or B limits itself, and that just one layer of a compound film can react in a cycle, and mixes freely. It also assumes that H and a co-reactant's own species don't crowd the precursor's, though in DFT's layers they do. Many windows rest on that, so a note gives rev-vdW-DF2's value with shared crowding where it differs. Each cycle has its own list of steps, whose choice can change a carbon-bearing precursor's growth hundreds of times, and decide whether there is any. A full layer can jam, since a step's products need their whole size in it, which can give a false lack of growth. Growth can be very sensitive to those sizes: making one residue 7% smaller cut one cycle's a hundredfold, and giving fragments that differ only in H their own sizes, in place of one, moved some onsets by over 200 K, in several functionals alike. Growth counts as the film's where it's near its composition, the precursor doesn't go on depositing with its residues, and no one foreign solid stays favoured, with over one atom a nm² of its foreign elements on the face, through all the doses (in unlimited growth, the precursor's) of the last cycle, or of most of the last ones where they swing. One usually is after some dose, so a real film may be impure. Growth doesn't count as self-limited where a longer dose of the precursor, or of a co-reactant with Al or Zn, was found to raise the deposit steeply, to several layers. All four functionals put every checked deposition from a halide, a carbonyl or RuO4 too far uphill, by about half of its enthalpy's mean size, so a lack of growth, or etching, may be false even where they agree. This model missed our pass mark against published processes (70% of each outcome right, and temperatures within 50 K, better than guessing their median and 75% in order). So did an earlier version, whose cases guided its changes. It ran at its own doses, on flat faces, and is fitted to no case, but wasn't built blind to any. Growth counted, self-limited or not, at any temperature that the paper tried, unless one foreign solid stayed favoured. The figures are rev-vdW-DF2's. Its new cases are too few for a pass. Of 6 processes that grew the metal, it grew it in 3, but all of those are just old cases with one more dose. In 6 that grew an oxide or a nitride, it grew no metal, but nothing else either. For 7 precursors, its temperatures of decomposition were a mean 219 K from the published ones (42% of the absolute temperature; +162 K with its sign), or 120 K (23%; +40 K) if their carbon can become graphite, against 85 K for guessing their median. Many of the published ones are only upper bounds, and one is disputed. On the old cases, which are no test of the changes, it grew the metal in 19 of the 24 that did (RPBE in 4, and rev-vdW-DF2 in 2 if every adsorbate crowds every other), and wrongly in 3 of the 11 that didn't. It was off by 78 K (16%; +58 K) in 18 lowest reported temperatures of growth, against 47 K for guessing, and by 267 K (50%; +255 K) in 8 of decomposition, or 126 K (24%; +37 K) with graphite, against 86 K. Temperatures outside 50 to 650 °C count as those ends, and without graphite 9 of the 15 precursors didn't decompose below 650 °C. Most of the processes that grew the metal burn the ligands of Ru, Rh or Ir, and none confirms the model's growth from a chloride, or of a silicide or an aluminide. The model also missed our pass mark on published processes for Co, Cu, Ni, Pt, W and four nitrides, with no silicide or aluminide among them. They were listed beforehand, but the model was then changed after runs on closely related cycles, and a few weren't calculated. In rev-vdW-DF2 it grew the metal in 13 of 15 that did (7 if every adsorbate crowds every other, and 4 in RPBE), though two of those were only a Cu precursor's own decomposition. The count stayed at 13 until more of nitrogen's steps were added, which made it 14, but that came after these results had been seen, so the gain is no test. It grew the metal in just 2 of 12 more that had been set aside as poorer tests. It grew a conducting nitride in 2 of 10 that did, and only from 450 °C. Of 28 that gave an oxide, another nitride or nothing, it wrongly grew the conductor in 11 (4 with that crowding), and nothing in 14. With O₂ or O₃ as the only co-reactant, all 12 processes of Co, Cu, Ni and W really gave oxides, but it gave the metal in 7. It was off by a mean 122 K (23% of the absolute temperature; +89 K with its sign) in 11 lowest reported temperatures of growth, most of all on the nitrides, against 79 K for guessing their median. In 11 temperatures of decomposition, many only bounds and none on Cu or Ni, it was off by 264 K (51%; +264 K), or 135 K (26%; +84 K) with graphite, against 66 K. Those figures count as 650 °C the 2 that didn't grow below that, and the 7 that didn't decompose (1 with graphite)."], "members": [{"member": "Rh(100)", "note": "None up to 923 K in RPBE. Perhaps lower in rev-vdW-DF2, r²SCAN+rVV10 and optB88-vdW. The precursor's carbon has no sink in the model's main runs, so any that stays shuts the face, and limits the growth by assumption. A lack of deposition by the precursor alone, or a window's upper end, is therefore no sign that it's stable. In the other limit, if its carbon can also become graphite with no barrier, which may be too easy, the precursor alone first goes on depositing at 225 °C in rev-vdW-DF2. Only bare C atoms and chains become graphite, so any other fragments can jam the face, and delay that by over 100 K.", "rev-vdW-DF2": 323.0, "r²SCAN+rVV10": 323.0, "optB88-vdW": 323.0}, {"member": "Rh(111)", "note": "None up to 923 K in RPBE. Perhaps lower in rev-vdW-DF2, r²SCAN+rVV10 and optB88-vdW. The precursor's carbon has no sink in the model's main runs, so any that stays shuts the face, and limits the growth by assumption. A lack of deposition by the precursor alone, or a window's upper end, is therefore no sign that it's stable. In the other limit, if its carbon can also become graphite with no barrier, which may be too easy, the precursor alone first goes on depositing at 225 °C in rev-vdW-DF2. Only bare C atoms and chains become graphite, so any other fragments can jam the face, and delay that by over 100 K.", "rev-vdW-DF2": 323.0, "r²SCAN+rVV10": 323.0, "optB88-vdW": 323.0}, {"member": "Rh(211)", "note": "None up to 923 K in RPBE. Perhaps lower in rev-vdW-DF2, r²SCAN+rVV10 and optB88-vdW. In the model all sites are alike, and each fragment and top has the best place that was found, so on this face every site can act as the step's edge, and the terraces have no paths of their own. The precursor's carbon has no sink in the model's main runs, so any that stays shuts the face, and limits the growth by assumption. A lack of deposition by the precursor alone, or a window's upper end, is therefore no sign that it's stable. In the other limit, if its carbon can also become graphite with no barrier, which may be too easy, the precursor alone first goes on depositing at 200 °C in rev-vdW-DF2. Only bare C atoms and chains become graphite, so any other fragments can jam the face, and delay that by over 100 K.", "rev-vdW-DF2": 323.0, "r²SCAN+rVV10": 323.0, "optB88-vdW": 323.0}], "agreement": {"margin": 25.0, "all methods": {"on_each_member's_sign": {"agree": 3, "disagree": 0}, "on_each_pair's_order": {"agree": 0, "disagree": 0, "too_close_to_tell": 3}}, "r²SCAN+rVV10 against rev-vdW-DF2": {"on_each_member's_sign": {"agree": 3, "disagree": 0}, "on_each_pair's_order": {"agree": 0, "disagree": 0, "too_close_to_tell": 3}, "mean_difference": 0.0, "mean_absolute_difference_as_percent_of_the_mean_size": 0.0, "mean_absolute_difference_in_changes_between_members_as_percent_of_their_mean_size": null}, "optB88-vdW against rev-vdW-DF2": {"on_each_member's_sign": {"agree": 3, "disagree": 0}, "on_each_pair's_order": {"agree": 0, "disagree": 0, "too_close_to_tell": 3}, "mean_difference": 0.0, "mean_absolute_difference_as_percent_of_the_mean_size": 0.0, "mean_absolute_difference_in_changes_between_members_as_percent_of_their_mean_size": null}}}, {"quantity": "the lowest temperature at which the precursor by itself goes on depositing if its carbon can also become graphite with no barrier, in K", "methods_and_checks": ["Our own mean-field simulations of thermal ALD on one face of the film, every 25 °C from 50 to 650 °C, with rate constants from plane-wave DFT: rev-vdW-DF2's structures and vibrations, and each functional's single points. Doses are 10 Pa of the precursor for 2 s and 100 Pa of each co-reactant for 10 s. optB88-vdW is close kin to rev-vdW-DF2, and RPBE has no dispersion, which can give a molecule a false barrier to landing. The model has only the film's own surface and buries free carbon only where a quantity says so, so it can miss the decomposition that ends a real window. It assumes that by-products never return, so that an uphill cycle can run, that a dose of Si or B limits itself, and that just one layer of a compound film can react in a cycle, and mixes freely. It also assumes that H and a co-reactant's own species don't crowd the precursor's, though in DFT's layers they do. Many windows rest on that, so a note gives rev-vdW-DF2's value with shared crowding where it differs. Each cycle has its own list of steps, whose choice can change a carbon-bearing precursor's growth hundreds of times, and decide whether there is any. A full layer can jam, since a step's products need their whole size in it, which can give a false lack of growth. Growth can be very sensitive to those sizes: making one residue 7% smaller cut one cycle's a hundredfold, and giving fragments that differ only in H their own sizes, in place of one, moved some onsets by over 200 K, in several functionals alike. Growth counts as the film's where it's near its composition, the precursor doesn't go on depositing with its residues, and no one foreign solid stays favoured, with over one atom a nm² of its foreign elements on the face, through all the doses (in unlimited growth, the precursor's) of the last cycle, or of most of the last ones where they swing. One usually is after some dose, so a real film may be impure. Growth doesn't count as self-limited where a longer dose of the precursor, or of a co-reactant with Al or Zn, was found to raise the deposit steeply, to several layers. All four functionals put every checked deposition from a halide, a carbonyl or RuO4 too far uphill, by about half of its enthalpy's mean size, so a lack of growth, or etching, may be false even where they agree. This model missed our pass mark against published processes (70% of each outcome right, and temperatures within 50 K, better than guessing their median and 75% in order). So did an earlier version, whose cases guided its changes. It ran at its own doses, on flat faces, and is fitted to no case, but wasn't built blind to any. Growth counted, self-limited or not, at any temperature that the paper tried, unless one foreign solid stayed favoured. The figures are rev-vdW-DF2's. Its new cases are too few for a pass. Of 6 processes that grew the metal, it grew it in 3, but all of those are just old cases with one more dose. In 6 that grew an oxide or a nitride, it grew no metal, but nothing else either. For 7 precursors, its temperatures of decomposition were a mean 219 K from the published ones (42% of the absolute temperature; +162 K with its sign), or 120 K (23%; +40 K) if their carbon can become graphite, against 85 K for guessing their median. Many of the published ones are only upper bounds, and one is disputed. On the old cases, which are no test of the changes, it grew the metal in 19 of the 24 that did (RPBE in 4, and rev-vdW-DF2 in 2 if every adsorbate crowds every other), and wrongly in 3 of the 11 that didn't. It was off by 78 K (16%; +58 K) in 18 lowest reported temperatures of growth, against 47 K for guessing, and by 267 K (50%; +255 K) in 8 of decomposition, or 126 K (24%; +37 K) with graphite, against 86 K. Temperatures outside 50 to 650 °C count as those ends, and without graphite 9 of the 15 precursors didn't decompose below 650 °C. Most of the processes that grew the metal burn the ligands of Ru, Rh or Ir, and none confirms the model's growth from a chloride, or of a silicide or an aluminide. The model also missed our pass mark on published processes for Co, Cu, Ni, Pt, W and four nitrides, with no silicide or aluminide among them. They were listed beforehand, but the model was then changed after runs on closely related cycles, and a few weren't calculated. In rev-vdW-DF2 it grew the metal in 13 of 15 that did (7 if every adsorbate crowds every other, and 4 in RPBE), though two of those were only a Cu precursor's own decomposition. The count stayed at 13 until more of nitrogen's steps were added, which made it 14, but that came after these results had been seen, so the gain is no test. It grew the metal in just 2 of 12 more that had been set aside as poorer tests. It grew a conducting nitride in 2 of 10 that did, and only from 450 °C. Of 28 that gave an oxide, another nitride or nothing, it wrongly grew the conductor in 11 (4 with that crowding), and nothing in 14. With O₂ or O₃ as the only co-reactant, all 12 processes of Co, Cu, Ni and W really gave oxides, but it gave the metal in 7. It was off by a mean 122 K (23% of the absolute temperature; +89 K with its sign) in 11 lowest reported temperatures of growth, most of all on the nitrides, against 79 K for guessing their median. In 11 temperatures of decomposition, many only bounds and none on Cu or Ni, it was off by 264 K (51%; +264 K), or 135 K (26%; +84 K) with graphite, against 66 K. Those figures count as 650 °C the 2 that didn't grow below that, and the 7 that didn't decompose (1 with graphite)."], "members": [{"member": "Rh(100)", "note": "No temperature can be given in RPBE. The precursor's carbon has no sink in the model's main runs, so any that stays shuts the face, and limits the growth by assumption. A lack of deposition by the precursor alone, or a window's upper end, is therefore no sign that it's stable. In the other limit, if its carbon can also become graphite with no barrier, which may be too easy, the precursor alone first goes on depositing at 225 °C in rev-vdW-DF2. Only bare C atoms and chains become graphite, so any other fragments can jam the face, and delay that by over 100 K.", "rev-vdW-DF2": 498.0, "r²SCAN+rVV10": 523.0, "optB88-vdW": 473.0}, {"member": "Rh(111)", "note": "No temperature can be given in RPBE. The precursor's carbon has no sink in the model's main runs, so any that stays shuts the face, and limits the growth by assumption. A lack of deposition by the precursor alone, or a window's upper end, is therefore no sign that it's stable. In the other limit, if its carbon can also become graphite with no barrier, which may be too easy, the precursor alone first goes on depositing at 225 °C in rev-vdW-DF2. Only bare C atoms and chains become graphite, so any other fragments can jam the face, and delay that by over 100 K.", "rev-vdW-DF2": 498.0, "r²SCAN+rVV10": 498.0, "optB88-vdW": 473.0}, {"member": "Rh(211)", "note": "No temperature can be given in RPBE. In the model all sites are alike, and each fragment and top has the best place that was found, so on this face every site can act as the step's edge, and the terraces have no paths of their own. The precursor's carbon has no sink in the model's main runs, so any that stays shuts the face, and limits the growth by assumption. A lack of deposition by the precursor alone, or a window's upper end, is therefore no sign that it's stable. In the other limit, if its carbon can also become graphite with no barrier, which may be too easy, the precursor alone first goes on depositing at 200 °C in rev-vdW-DF2. Only bare C atoms and chains become graphite, so any other fragments can jam the face, and delay that by over 100 K.", "rev-vdW-DF2": 473.0, "r²SCAN+rVV10": 523.0, "optB88-vdW": 473.0}], "agreement": {"margin": 25.0, "all methods": {"on_each_member's_sign": {"agree": 3, "disagree": 0}, "on_each_pair's_order": {"agree": 0, "disagree": 0, "too_close_to_tell": 3}}, "r²SCAN+rVV10 against rev-vdW-DF2": {"on_each_member's_sign": {"agree": 3, "disagree": 0}, "on_each_pair's_order": {"agree": 0, "disagree": 0, "too_close_to_tell": 3}, "mean_difference": 25.0, "mean_absolute_difference_as_percent_of_the_mean_size": 5.1, "mean_absolute_difference_in_changes_between_members_as_percent_of_their_mean_size": null}, "optB88-vdW against rev-vdW-DF2": {"on_each_member's_sign": {"agree": 3, "disagree": 0}, "on_each_pair's_order": {"agree": 0, "disagree": 0, "too_close_to_tell": 3}, "mean_difference": -16.7, "mean_absolute_difference_as_percent_of_the_mean_size": 3.4, "mean_absolute_difference_in_changes_between_members_as_percent_of_their_mean_size": null}}}, {"quantity": "the width of the film's window of self-limited growth up to 400 °C, in K (25 for each temperature in it)", "methods_and_checks": ["Our own mean-field simulations of thermal ALD on one face of the film, every 25 °C from 50 to 650 °C, with rate constants from plane-wave DFT: rev-vdW-DF2's structures and vibrations, and each functional's single points. Doses are 10 Pa of the precursor for 2 s and 100 Pa of each co-reactant for 10 s. optB88-vdW is close kin to rev-vdW-DF2, and RPBE has no dispersion, which can give a molecule a false barrier to landing. The model has only the film's own surface and buries free carbon only where a quantity says so, so it can miss the decomposition that ends a real window. It assumes that by-products never return, so that an uphill cycle can run, that a dose of Si or B limits itself, and that just one layer of a compound film can react in a cycle, and mixes freely. It also assumes that H and a co-reactant's own species don't crowd the precursor's, though in DFT's layers they do. Many windows rest on that, so a note gives rev-vdW-DF2's value with shared crowding where it differs. Each cycle has its own list of steps, whose choice can change a carbon-bearing precursor's growth hundreds of times, and decide whether there is any. A full layer can jam, since a step's products need their whole size in it, which can give a false lack of growth. Growth can be very sensitive to those sizes: making one residue 7% smaller cut one cycle's a hundredfold, and giving fragments that differ only in H their own sizes, in place of one, moved some onsets by over 200 K, in several functionals alike. Growth counts as the film's where it's near its composition, the precursor doesn't go on depositing with its residues, and no one foreign solid stays favoured, with over one atom a nm² of its foreign elements on the face, through all the doses (in unlimited growth, the precursor's) of the last cycle, or of most of the last ones where they swing. One usually is after some dose, so a real film may be impure. Growth doesn't count as self-limited where a longer dose of the precursor, or of a co-reactant with Al or Zn, was found to raise the deposit steeply, to several layers. All four functionals put every checked deposition from a halide, a carbonyl or RuO4 too far uphill, by about half of its enthalpy's mean size, so a lack of growth, or etching, may be false even where they agree. This model missed our pass mark against published processes (70% of each outcome right, and temperatures within 50 K, better than guessing their median and 75% in order). So did an earlier version, whose cases guided its changes. It ran at its own doses, on flat faces, and is fitted to no case, but wasn't built blind to any. Growth counted, self-limited or not, at any temperature that the paper tried, unless one foreign solid stayed favoured. The figures are rev-vdW-DF2's. Its new cases are too few for a pass. Of 6 processes that grew the metal, it grew it in 3, but all of those are just old cases with one more dose. In 6 that grew an oxide or a nitride, it grew no metal, but nothing else either. For 7 precursors, its temperatures of decomposition were a mean 219 K from the published ones (42% of the absolute temperature; +162 K with its sign), or 120 K (23%; +40 K) if their carbon can become graphite, against 85 K for guessing their median. Many of the published ones are only upper bounds, and one is disputed. On the old cases, which are no test of the changes, it grew the metal in 19 of the 24 that did (RPBE in 4, and rev-vdW-DF2 in 2 if every adsorbate crowds every other), and wrongly in 3 of the 11 that didn't. It was off by 78 K (16%; +58 K) in 18 lowest reported temperatures of growth, against 47 K for guessing, and by 267 K (50%; +255 K) in 8 of decomposition, or 126 K (24%; +37 K) with graphite, against 86 K. Temperatures outside 50 to 650 °C count as those ends, and without graphite 9 of the 15 precursors didn't decompose below 650 °C. Most of the processes that grew the metal burn the ligands of Ru, Rh or Ir, and none confirms the model's growth from a chloride, or of a silicide or an aluminide. The model also missed our pass mark on published processes for Co, Cu, Ni, Pt, W and four nitrides, with no silicide or aluminide among them. They were listed beforehand, but the model was then changed after runs on closely related cycles, and a few weren't calculated. In rev-vdW-DF2 it grew the metal in 13 of 15 that did (7 if every adsorbate crowds every other, and 4 in RPBE), though two of those were only a Cu precursor's own decomposition. The count stayed at 13 until more of nitrogen's steps were added, which made it 14, but that came after these results had been seen, so the gain is no test. It grew the metal in just 2 of 12 more that had been set aside as poorer tests. It grew a conducting nitride in 2 of 10 that did, and only from 450 °C. Of 28 that gave an oxide, another nitride or nothing, it wrongly grew the conductor in 11 (4 with that crowding), and nothing in 14. With O₂ or O₃ as the only co-reactant, all 12 processes of Co, Cu, Ni and W really gave oxides, but it gave the metal in 7. It was off by a mean 122 K (23% of the absolute temperature; +89 K with its sign) in 11 lowest reported temperatures of growth, most of all on the nitrides, against 79 K for guessing their median. In 11 temperatures of decomposition, many only bounds and none on Cu or Ni, it was off by 264 K (51%; +264 K), or 135 K (26%; +84 K) with graphite, against 66 K. Those figures count as 650 °C the 2 that didn't grow below that, and the 7 that didn't decompose (1 with graphite)."], "members": [{"member": "Rh(100)", "note": "With shared crowding, 50 K. The precursor's own deposition leaves 0 K of rev-vdW-DF2's window if its carbon can also become graphite with no barrier. At 400 °C rev-vdW-DF2 favours solid C after Rh(acac)3, by 0.28 eV an atom. The model keeps such atoms on top, for another dose to remove, so a real film may be less pure, or that solid. The precursor's carbon has no sink in the model's main runs, so any that stays shuts the face, and limits the growth by assumption. A lack of deposition by the precursor alone, or a window's upper end, is therefore no sign that it's stable. In the other limit, if its carbon can also become graphite with no barrier, which may be too easy, the precursor alone first goes on depositing at 225 °C in rev-vdW-DF2. Only bare C atoms and chains become graphite, so any other fragments can jam the face, and delay that by over 100 K.", "rev-vdW-DF2": 25.0, "r²SCAN+rVV10": 0.0, "optB88-vdW": 50.0, "RPBE": 0.0}, {"member": "Rh(111)", "note": "The precursor's own deposition leaves 0 K of rev-vdW-DF2's window if its carbon can also become graphite with no barrier. At 400 °C rev-vdW-DF2 favours solid C after Rh(acac)3, by 0.89 eV an atom. The model keeps such atoms on top, for another dose to remove, so a real film may be less pure, or that solid. The precursor's carbon has no sink in the model's main runs, so any that stays shuts the face, and limits the growth by assumption. A lack of deposition by the precursor alone, or a window's upper end, is therefore no sign that it's stable. In the other limit, if its carbon can also become graphite with no barrier, which may be too easy, the precursor alone first goes on depositing at 225 °C in rev-vdW-DF2. Only bare C atoms and chains become graphite, so any other fragments can jam the face, and delay that by over 100 K.", "rev-vdW-DF2": 25.0, "r²SCAN+rVV10": 0.0, "optB88-vdW": 25.0, "RPBE": 0.0}, {"member": "Rh(211)", "note": "With shared crowding, 125 K. The precursor's own deposition leaves 0 K of rev-vdW-DF2's window if its carbon can also become graphite with no barrier. At 375 °C rev-vdW-DF2 favours solid C after Rh(acac)3, by 0.67 eV an atom. The model keeps such atoms on top, for another dose to remove, so a real film may be less pure, or that solid. In the model all sites are alike, and each fragment and top has the best place that was found, so on this face every site can act as the step's edge, and the terraces have no paths of their own. The precursor's carbon has no sink in the model's main runs, so any that stays shuts the face, and limits the growth by assumption. A lack of deposition by the precursor alone, or a window's upper end, is therefore no sign that it's stable. In the other limit, if its carbon can also become graphite with no barrier, which may be too easy, the precursor alone first goes on depositing at 200 °C in rev-vdW-DF2. Only bare C atoms and chains become graphite, so any other fragments can jam the face, and delay that by over 100 K.", "rev-vdW-DF2": 100.0, "r²SCAN+rVV10": 75.0, "optB88-vdW": 100.0, "RPBE": 0.0}], "agreement": {"margin": 25.0, "all methods but RPBE": {"on_each_member's_sign": {"agree": 1, "disagree": 0, "too_close_to_tell": 2}, "on_each_pair's_order": {"agree": 2, "disagree": 0, "too_close_to_tell": 1}}, "all methods": {"on_each_member's_sign": {"agree": 0, "disagree": 0, "too_close_to_tell": 3}, "on_each_pair's_order": {"agree": 0, "disagree": 0, "too_close_to_tell": 3}}, "r²SCAN+rVV10 against rev-vdW-DF2": {"on_each_member's_sign": {"agree": 1, "disagree": 0, "too_close_to_tell": 2}, "on_each_pair's_order": {"agree": 2, "disagree": 0, "too_close_to_tell": 1}, "mean_difference": -25.0, "mean_absolute_difference_as_percent_of_the_mean_size": 50.0, "mean_absolute_difference_in_changes_between_members_as_percent_of_their_mean_size": 0.0}, "optB88-vdW against rev-vdW-DF2": {"on_each_member's_sign": {"agree": 1, "disagree": 0, "too_close_to_tell": 2}, "on_each_pair's_order": {"agree": 2, "disagree": 0, "too_close_to_tell": 1}, "mean_difference": 8.33, "mean_absolute_difference_as_percent_of_the_mean_size": 16.7, "mean_absolute_difference_in_changes_between_members_as_percent_of_their_mean_size": 33.3}, "RPBE against rev-vdW-DF2": {"on_each_member's_sign": {"agree": 0, "disagree": 0, "too_close_to_tell": 3}, "on_each_pair's_order": {"agree": 0, "disagree": 0, "too_close_to_tell": 3}, "mean_difference": -50.0, "mean_absolute_difference_as_percent_of_the_mean_size": 100.0, "mean_absolute_difference_in_changes_between_members_as_percent_of_their_mean_size": 100.0}}}]}